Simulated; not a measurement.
{"property": "local vibrational modes of a defect", "host": "silicon", "formula": "Si", "defect": "Bi on a site of Si paired with an interstitial N", "symbol": "Bi_Si–N_i", "charge": "0", "space_group_of_the_host": "Fd-3m", "series": ["Local modes of an interstitial N paired with another defect, in silicon", "Local modes of Bi_Si–N_i in silicon, by charge", "Local modes of Bi_Si–N_i(0) across hosts"], "method": "Every value is calculated by DFT, and not measured, in the plane-wave PAW program VASP 6.6.1, and is in the meta-GGA r²SCAN unless it's under another method's name. The cell has 216 sites, on the lattice of r²SCAN in our DFT code, with one mean-value k-point, a cutoff of 500 eV and the PAW files Bi_d_GW, N_GW_new and Si. Each run began with a rough one in PBEsol. The form and spin that it starts from were the lowest at this charge in HSE06, in a search of many sites, shapes and spins in our DFT code, on an earlier build, in which this charge is stable for some Fermi levels. That leaves out states whose carrier spreads into the host's bands. Such a search misses a lower form in about 4% of cases. r²SCAN relaxed that start, and moved the light atom (N#1) by ±0.02 Å along three axes. The other force constants began as the perfect supercell's in r²SCAN, with guessed springs for new bonds. Those that a local mode needs were then calculated, by further moves along it, until at least 95% of it lay along calculated moves. That analysis is by our own code. To compare methods, r²SCAN, the screened hybrid HSE06 and the GGAs PBEsol and RPBE were each set to relax the defect in a cell of 64 sites with one k-point, and to move it there along the highest of those modes, up to three (only the highest of a degenerate set), allowing for a small change in their shape. All keep that one lattice. Each method's own would change its values. There is no dispersion term, spin–orbit coupling, temperature or zero-point expansion of the lattice.", "lab_check": "For modes of heavier atoms, r²SCAN passed a check against 45 measured lines in semiconductors, with none in an oxide. It found no mode for one. Its harmonic values of the rest were 2.0% off on average and 9% at worst, and its changes between defects in one host were 8% off, with the right sign in 269 of the 270 that were over 3%. HSE06 was about 2% off, and PBEsol and RPBE 3 to 4% too low. Over both H and heavier atoms, 45 isotope shifts were 4.6% off. Most of the measured lines were read in abstracts, reviews and tables, and no mode in a gap of the host's bands was among them.", "known_error": "In four defects in silicon, a 2×2×2 k-mesh changed the local modes in this cell by at most 1.3%. But it changed the two of H beside Pt by 6% and 25%, and H beside Ag didn't converge on it, so a defect with a deep level and a soft bond can be much further off. Harder PAW files at 950 eV changed 115 defects' modes by 0.5% on average and 7% at most. Moving every atom changed three defects' by at most 0.2%. A mode near a band's edge can count as local in one cell and not in another, and one can be missed if it's weakly localised, above all in a gap, or if it lies mostly on a displaced neighbour. Under 1,000 cm⁻¹ HSE06's values, which come from its forces, are now and then rough. ", "definitions": "A local mode here lies outside the perfect crystal's phonon bands (over 1% above their top, or in a gap and 2.5% clear of them), and has at least 30% of its kinetic energy on the light atoms and their neighbours. The defect's other atoms may have modes of their own, which are given apart, and only where they were calculated and lie over 2% above the bands. The point group is that of the atoms within about 3 Å of the defect, to 0.05 Å. Modes that it makes degenerate are given as one, at their mean, since the cell's shape and its k-points can split them, and can lower the point group too. Wavenumbers are harmonic unless they're called anharmonic, and are for each element's commonest isotope. Whether a mode shows in infrared absorption or Raman scattering isn't calculated. A light atom's force constants and own wavenumbers are with every other atom held, along its three principal axes, and aren't lines of a spectrum. Its quartiles are those of the wavenumbers among which its kinetic energy along that axis is shared once all atoms move. Inside the host's bands these are rough, since they rest mostly on the perfect crystal's force constants, and are no sharp lines. A small v is a vacancy.", "structure_in_r²SCAN": {"shape": "One N lies between the sites, with 3 Si at 1.71 to 1.76 Å. One Bi lies on a 4-fold site of Si, with 4 Si at 2.62 to 2.83 Å. Those two atoms are 4.29 Å apart. Of the host's other atoms, these have drawn apart: Si–Si from 2.36 to 3.15 Å.", "point_group": "Cs", "atoms_Å": {"N#1": "0.000 0.000 0.000", "Si#2": "1.153 -1.148 -0.538", "Si#3": "-0.485 0.489 1.593", "Si#4": "-1.203 1.210 -0.445", "Bi#5": "-2.959 2.964 0.919"}, "largest_force_left_eV/Å": 0.008}, "electrons_in_r²SCAN": {"net_spin_μB": 0, "least_gap_within_one_spin_at_the_k_point_eV": 0.93, "energies_of_other_net_spins_above_it_unrelaxed_with_64_sites_and_one_k_point_eV": {"2 μB": 1.05}}, "top_of_the_host's_phonon_bands_in_r²SCAN": "519 cm⁻¹, from the force constants of a perfect cell of 216 sites.", "local_modes": [{"r²SCAN_wavenumber_cm⁻¹": 1022, "degeneracy": 1, "lies": "97% above the host's phonon bands", "shares_of_its_kinetic_energy": {"N#1": 0.8, "Si#2": 0.08, "Si#3": 0.07, "Si#4": 0.04}, "moves_for_a_longest_of_1": {"N#1": "-0.63 0.63 0.46", "Si#2": "0.15 -0.15 -0.07", "Si#3": "0.05 -0.05 -0.20", "Si#4": "0.10 -0.10 0.06"}, "changes_of_bonds_with_those_moves": {"N#1–Si#2": 1.21, "N#1–Si#3": -0.99, "N#1–Si#4": -0.9}, "direction_of_N#1's_move": "8° from a ⟨111⟩ direction", "isotopes_in_r²SCAN": [{"change": "¹⁵N in place of ¹⁴N at N#1", "wavenumber_cm⁻¹": 995, "shift_cm⁻¹": -27.7}], "by_method_with_64_sites_and_one_k_point_cm⁻¹": {"r²SCAN": 1030, "HSE06": 1048, "PBEsol": 1002, "RPBE": 999}, "methods'_range_as_%_of_their_mean": 4.8}, {"r²SCAN_wavenumber_cm⁻¹": 680, "degeneracy": 1, "lies": "31% above the host's phonon bands", "shares_of_its_kinetic_energy": {"N#1": 0.65, "Si#3": 0.23, "Si#4": 0.07, "Si#2": 0.04}, "moves_for_a_longest_of_1": {"N#1": "-0.34 0.34 -0.87", "Si#2": "0.13 -0.13 -0.02", "Si#3": "-0.09 0.08 0.40", "Si#4": "0.15 -0.15 0.09"}, "changes_of_bonds_with_those_moves": {"N#1–Si#2": 0.36, "N#1–Si#3": 1.02, "N#1–Si#4": -0.92}, "direction_of_N#1's_move": "26° from a ⟨111⟩ direction", "isotopes_in_r²SCAN": [{"change": "¹⁵N in place of ¹⁴N at N#1", "wavenumber_cm⁻¹": 665, "shift_cm⁻¹": -14.7}, {"change": "³⁰Si in place of ²⁸Si at Si#3", "wavenumber_cm⁻¹": 675, "shift_cm⁻¹": -5.0}], "by_method_with_64_sites_and_one_k_point_cm⁻¹": {"r²SCAN": 695, "HSE06": 700, "PBEsol": 684, "RPBE": 673}, "methods'_range_as_%_of_their_mean": 4.0}, {"r²SCAN_wavenumber_cm⁻¹": 582, "degeneracy": 1, "lies": "12% above the host's phonon bands", "motion": "It's mostly a motion of other atoms, with under a tenth of its kinetic energy on N#1.", "shares_of_its_kinetic_energy": {"Si#4": 0.44, "Si#2": 0.23, "Si#3": 0.2, "N#1": 0.04}, "moves_for_a_longest_of_1": {"N#1": "-0.03 0.02 0.41", "Si#2": "0.51 -0.49 -0.22", "Si#3": "0.09 -0.09 0.66", "Si#4": "-0.53 0.51 -0.67"}, "changes_of_bonds_with_those_moves": {"N#1–Si#2": 0.89, "N#1–Si#3": 0.16, "N#1–Si#4": 0.96}, "isotopes_in_r²SCAN": [{"change": "¹⁵N in place of ¹⁴N at N#1", "wavenumber_cm⁻¹": 581, "shift_cm⁻¹": -0.8}], "by_method_with_64_sites_and_one_k_point_cm⁻¹": {"r²SCAN": 587, "HSE06": 596, "PBEsol": 566, "RPBE": 572}, "methods'_range_as_%_of_their_mean": 5.1}], "light_atoms_in_r²SCAN": [{"atom": "N#1", "neighbours_Å": {"Si#2": 1.714, "Si#3": 1.736, "Si#4": 1.764}, "principal_axes": [{"axis": "-0.63 0.63 0.45", "force_constant_eV/Å²": 44.1, "own_wavenumber_cm⁻¹": 926, "quartiles_cm⁻¹": [1020, 1020, 1020]}, {"axis": "0.32 -0.32 0.89", "force_constant_eV/Å²": 17.2, "own_wavenumber_cm⁻¹": 578, "quartiles_cm⁻¹": [340, 680, 680]}, {"axis": "0.71 0.71 0.00", "force_constant_eV/Å²": 3.1, "own_wavenumber_cm⁻¹": 245, "quartiles_cm⁻¹": [180, 260, 260]}]}], "bonds_by_method_with_64_sites_and_one_k_point_Å": {"mean from N#1 to Si#2, Si#3 and Si#4": {"r²SCAN": 1.733, "HSE06": 1.73, "PBEsol": 1.741, "RPBE": 1.745}}, "host_crystal": {"primitive_cell_Å": ["0.0000 2.7221 -2.7221", "-2.7221 -2.7221 0.0000", "0.0000 2.7221 2.7221"], "supercell_matrices": {"216 sites": [[-3, -6, -3], [-3, 0, 3], [-3, 0, -3]], "64 sites": [[-2, -4, -2], [-2, 0, 2], [-2, 0, -2]]}}, "run_times": ["r²SCAN relaxation, force constants and local modes, in VASP, in the main cell (217 atoms): 5,272 s on 32 vCPUs (Intel Xeon).", "r²SCAN relaxation and displacements, in VASP, in the small cell (65 atoms): 595 s on 16 vCPUs (Intel Xeon).", "HSE06 relaxation and displacements, in VASP, in the small cell (65 atoms): 865 s on 16 vCPUs (AMD EPYC).", "PBEsol relaxation and displacements, in VASP, in the small cell (65 atoms): 306 s on 16 vCPUs (AMD EPYC).", "RPBE relaxation and displacements, in VASP, in the small cell (65 atoms): 173 s on 16 vCPUs (AMD EPYC).", "r²SCAN single point at another spin, in VASP, in the small cell (65 atoms): 77 s on 16 vCPUs (AMD EPYC)."]}